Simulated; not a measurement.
{"formula": "K5BiO5", "space_group": "C2/c", "property": "effective masses", "method": {"name": "r²SCAN without spin–orbit coupling or phonons, as the bare bands' conductivity masses, averaged over each edge's carriers at 300 K", "program": "The DFT code and BoltzTraP2 26.3.1", "known_error": "We have no test on bands as narrow as its holes', whose masses depend strongly on the functional, and whose real carriers often hop as small polarons, while in our tests the electrons' masses of 12 semiconductors were 8% off HSE06's."}, "notes": ["A carrier's mass is the harmonic mean over directions.", "The distance to the next band is the least at one k-point, among the states within 0.1 eV of the edge.", "A density-of-states mass gives the effective density of states at 300 K, and can lie under the conductivity mass where a band isn't parabolic.", "Values are capped at 50 mₑ. A heavier mass is only rough, and the interpolation's noise can make it far too light.", "Coordinates of k are in the reciprocal axes of the conventional cell.", "The remaining notes are on the crystal's structure and ground state.", "The gap in r²SCAN is typically 20 to 30% too narrow, by our tests."], "caution": "Some of these results are doubtful; see the notes after them.", "structure": {"cell": {"a": 6.968, "b": 11.784, "c": 11.006, "beta": 107.97}, "sites": [["K", "4e", 0, 0.0596, 0.25], ["K", "8f", 0.1031, 0.1385, 0.5396], ["K", "8f", 0.1237, 0.4084, 0.099], ["Bi", "4e", 0, 0.6525, 0.25], ["O", "4e", 0, 0.8289, 0.25], ["O", "8f", 0.1615, 0.3502, 0.6157], ["O", "8f", 0.2252, 0.4418, 0.878]], "relaxed_in": "r²SCAN", "starting_structure": "a guess, made by putting other elements into another crystal's structure, and relaxing or resizing it with learned potentials"}, "values": {"electron_mass_mₑ": 0.62, "electron_masses_by_direction_mₑ": {"at 7° from [10−1]": 0.55, "along b": 0.64, "at 20° from the normal to the bc plane": 0.67}, "electron_density_of_states_mass_mₑ": 0.6, "effective_density_of_conduction_states_at_300_K_per_cm3": 1.2e+19, "conduction_bottom_at": "Γ", "distance_to_the_next_conduction_band_eV": 0.73, "hole_mass_mₑ": 23, "hole_masses_by_direction_mₑ": {"at 10° from [10−1]": 8.7, "at 17° from [101]": "over 50", "along b": "over 50"}, "hole_density_of_states_mass_mₑ": 20, "effective_density_of_valence_states_at_300_K_per_cm3": 2.3e+21, "valence_top_at": "zone-boundary point k = (0, 1, 0)", "distance_to_the_next_valence_band_eV": 0.0}, "ground_state": {"method": "r²SCAN", "program": "dft", "energy_above_hull_meV_per_atom": 0, "magnetic_order": "none"}, "notes_on_the_results": {"notes": ["The valence band comes within 0.02 eV of its top at Γ too.", "Holes, whose edge lies at the zone-boundary point k = (0, 1, 0): 8.67 mₑ at 10° from [10−1], 87 at 17° from [101] and 200 along b, with a harmonic mean of 22.7. Their band comes within 0.02 eV of that edge at Γ, where the gap counts as direct. Their density-of-states mass, with all bands and valleys, is 20.4 mₑ. At the edge's own wavevector, the next band lies 0.10 eV lower. Among the states within 0.1 eV of the edge, that vertical distance falls to zero.", "A check of the slopes at some points suggests that the interpolation makes the holes about 10% too heavy."]}, "run_times": {"this_property": ["r²SCAN single point with band energies, 5 runs (22 atoms, 24 k-points): from 8 s (bands at 42 k-points) to 38 s (bands at 257 k-points) on 16 vCPUs (AMD EPYC), summing to 2.0 min.", "BoltzTraP2, band interpolation and Boltzmann transport (22 atoms, 13 bands, 521 irreducible k-points): 5 s on 4 vCPUs (Intel Xeon).", "Together these used 33 vCPU-minutes."]}}